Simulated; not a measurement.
{"series": "Paramagnetic pairs with an interstitial N in 4H-SiC, at the charge +1", "what_changes": "its partner (a small v is a vacancy)", "about": "These values are gathered from the members' own records, and the series may have further members that aren't given here. A pair of members is compared in the methods that have both. The methods disagree on it if two put it in opposite orders, each by more than any stated margin, and it's otherwise too close to tell if one is within that margin. Signs are counted likewise. A percentage is null where the mean size is within the margin. Agreement between methods doesn't show that they're right.", "quantities": [{"quantity": "the principal hyperfine coupling of ¹³C, for the shell and along the axis where it's largest in HSE06, in MHz", "methods_and_checks": ["These are calculated by DFT in VASP, in HSE06, a dielectric-dependent PBE0, r²SCAN and PBEsol, all at HSE06's static structure, with no spin–orbit coupling. Even in the hybrids, a small isotropic part can be off by tens of per cent or more for that reason, as each record's tests on radicals show. Each cell has one k-point. For the same spin density a coupling goes as 1/S. Against measured couplings, HSE06's median error in size was 7% for nuclei other than transition-metal guests' own, which passed our check, and 39% for those, which missed it: d³ and d⁵ ions were too small, and the d⁷ and d⁸ ions of Co, Ni and Cu too large."], "members": [{"member": "As_Si, S = 1/2", "note": "on the quasi-cubic site of Si", "HSE06": 208.0, "DD-PBE0": 197.0, "r²SCAN": 265.0, "PBEsol": 170.0}, {"member": "F_C, S = 1/2", "note": "on the hexagonal site of C; perhaps not the lowest state", "HSE06": 51.5, "DD-PBE0": 50.3, "r²SCAN": 56.9, "PBEsol": 45.6}, {"member": "H_i, S = 1/2", "HSE06": -32.8, "DD-PBE0": -31.2, "PBEsol": -24.3}, {"member": "N_C, S = 1/2", "note": "on the quasi-cubic site of C", "HSE06": 192.0, "DD-PBE0": 183.0, "r²SCAN": 247.0, "PBEsol": 159.0}, {"member": "N_i, S = 1/2", "note": "never the lowest charge", "HSE06": -32.6, "DD-PBE0": -31.0, "PBEsol": -24.5}, {"member": "P_Si, S = 1/2", "note": "on the quasi-cubic site of Si", "HSE06": 203.0, "DD-PBE0": 192.0, "r²SCAN": 258.0, "PBEsol": 165.0}]}, {"quantity": "the principal hyperfine coupling of ²⁹Si, for the shell and along the axis where it's largest in HSE06, in MHz", "methods_and_checks": ["These are calculated by DFT in VASP, in HSE06, a dielectric-dependent PBE0, r²SCAN and PBEsol, all at HSE06's static structure, with no spin–orbit coupling. Even in the hybrids, a small isotropic part can be off by tens of per cent or more for that reason, as each record's tests on radicals show. Each cell has one k-point. For the same spin density a coupling goes as 1/S. Against measured couplings, HSE06's median error in size was 7% for nuclei other than transition-metal guests' own, which passed our check, and 39% for those, which missed it: d³ and d⁵ ions were too small, and the d⁷ and d⁸ ions of Co, Ni and Cu too large."], "members": [{"member": "As_Si, S = 1/2", "note": "on the quasi-cubic site of Si", "HSE06": -82.3, "DD-PBE0": -82.9, "r²SCAN": -86.3, "PBEsol": -84.1}, {"member": "F_C, S = 1/2", "note": "on the hexagonal site of C; perhaps not the lowest state", "HSE06": 22.7, "DD-PBE0": 19.3, "r²SCAN": 21.1, "PBEsol": 11.9}, {"member": "H_i, S = 1/2", "HSE06": -70.4, "DD-PBE0": -67.4, "r²SCAN": -72.3, "PBEsol": -62.8}, {"member": "N_C, S = 1/2", "note": "on the quasi-cubic site of C", "HSE06": -109.0, "DD-PBE0": -110.0, "r²SCAN": -113.0, "PBEsol": -114.0}, {"member": "N_i, S = 1/2", "note": "never the lowest charge", "HSE06": -136.0, "DD-PBE0": -134.0, "r²SCAN": -143.0, "PBEsol": -132.0}, {"member": "P_Si, S = 1/2", "note": "on the quasi-cubic site of Si", "HSE06": -81.4, "DD-PBE0": -82.0, "r²SCAN": -85.3, "PBEsol": -82.9}], "agreement": {"margin": 1.0, "all methods": {"on_each_member's_sign": {"agree": 6, "disagree": 0}, "on_each_pair's_order": {"agree": 14, "disagree": 0, "too_close_to_tell": 1}}, "DD-PBE0 against HSE06": {"on_each_member's_sign": {"agree": 6, "disagree": 0}, "on_each_pair's_order": {"agree": 14, "disagree": 0, "too_close_to_tell": 1}, "mean_difference": -0.1, "mean_absolute_difference_as_percent_of_the_mean_size": 2.1, "mean_absolute_difference_in_changes_between_members_as_percent_of_their_mean_size": 4.5}, "r²SCAN against HSE06": {"on_each_member's_sign": {"agree": 6, "disagree": 0}, "on_each_pair's_order": {"agree": 14, "disagree": 0, "too_close_to_tell": 1}, "mean_difference": -3.73, "mean_absolute_difference_as_percent_of_the_mean_size": 4.5, "mean_absolute_difference_in_changes_between_members_as_percent_of_their_mean_size": 3.7}, "PBEsol against HSE06": {"on_each_member's_sign": {"agree": 6, "disagree": 0}, "on_each_pair's_order": {"agree": 14, "disagree": 0, "too_close_to_tell": 1}, "mean_difference": -1.25, "mean_absolute_difference_as_percent_of_the_mean_size": 6.1, "mean_absolute_difference_in_changes_between_members_as_percent_of_their_mean_size": 13.1}}}]}